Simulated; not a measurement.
{"formula": "TiZnAl", "space_group": "Imma", "property": "Bader charges", "method": {"name": "r²SCAN, with Bader's analysis of the density", "program": "our DFT code", "known_error": "In our tests on over 100 crystals, our DFT code's and VASP's mean charges of an element differed by 0.01 e in the median, and by about 0.3 e at most, in perchlorates, where our DFT code's match a calculation with all the electrons."}, "notes": ["Sites are numbered by element in the order of the structure's list, and are given only where an element's atoms differ by 0.05 e or more.", "A range is over the atoms of one site, which the magnetic order or its distortion makes unlike.", "A Bader charge is not an oxidation state: in a salt it's usually smaller, and in an alloy it also counts how the atoms share the space.", "Our own script averages the atoms' charges, and gives any maximum of the density on a bond between two like atoms of a non-metal or metalloid to those atoms.", "Electrons between the atoms, as in an electride, count as an atom's unless the density has a maximum there.", "The remaining notes are on the crystal's structure and ground state.", "r²SCAN can give a metal moments that are too large, or that the real one lacks, and can choose the wrong order."], "caution": "The crystal's structure or ground state is in some doubt; see the notes after the results.", "values": {"mean_charges_e": {"Ti": 1.03, "Zn": -1.33, "Al": 0.29}, "charges_of_unlike_sites_e": {"Al": {"from": 0.24, "to": 0.34}}, "mean_basin_volumes_Å3": {"Ti": 13.0, "Zn": 19.0, "Al": 13.6}}, "structure": {"cell": {"a": 4.969, "b": 5.154, "c": 7.13}, "sites": [["Ti", "4e", 0, 0.25, 0.6301], ["Zn", "4c", 0.25, 0.25, 0.25], ["Al", "4a", 0, 0, 0]], "relaxed_in": "r²SCAN", "starting_structure": "a guess, made by putting other elements into another crystal's structure, and relaxing or resizing it with learned potentials"}, "ground_state": {"method": "r²SCAN", "program": "our DFT code", "energy_above_hull_meV_per_atom": 18, "magnetic_order": "antiferromagnetic", "kind_of_order_is_decided_in_this_method": false}, "notes_on_the_results": {"notes": ["The remaining notes are on the crystal's structure and ground state.", "The magnetic order is undecided, since the lowest states are too close to rank with confidence.", "In its magnetic order, a distortion strains the crystal by up to 0.5% and shifts atoms by up to 0.02 Å, which is averaged out in the structure that is given."]}, "run_times": {"this_property": ["Our DFT code, r²SCAN single point with Bader charges (12 atoms, 500 k-points, spin-polarised): 31 s on 16 vCPUs (AMD EPYC)."]}}